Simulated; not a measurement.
{"property": "how strain changes a point defect's energies", "host": "rutile SnO2", "formula": "SnO2", "defect": "Ta on a site of Sn paired with a vacancy of Sn", "symbol": "Ta_Sn–v_Sn", "method": "Plane-wave PAW DFT, in a supercell of 120 sites with one k-point away from Γ, Gaussian smearing of 0.01 eV and no symmetry, at 0 K and without vibrations, dispersion or spin–orbit coupling. Each charge starts from its own lowest site, structure and spin, which a search of many sites, rebonded shapes and random moves had found in r²SCAN and HSE06, without strain and with an older build. HSE06 relaxed the atoms to 0.005 eV/Å without strain, and to 0.01 at each strain of the series. DD-r²SCAN and r²SCAN each moved the atoms again, without strain. Each method has its own lattice and elastic constants, and its cutoff's middle is 510 eV in HSE06, 570 eV in DD-r²SCAN and 570 eV in r²SCAN. DD-r²SCAN is a dielectric-dependent global hybrid on r²SCAN, whose 24.3% of exact exchange is the inverse of r²SCAN's optical permittivity. G₀W₀ gives only the slope of the host's gap, on r²SCAN's orbitals and lattice and among 4×4×4 k-points, and warned that its gap or screening isn't converged. Each relaxed cell was searched for lower electronic states, with an open shell's net spin held. A strained one starts from the unstrained structure and magnetic order, so another form may come lower under strain. Dipoles come from the stress less the perfect supercell's, averaged over the defect's own symmetry. Charged formation energies have Kumagai and Oba's correction, with r²SCAN's static permittivity and its slope in the strain. Their dipoles take the band edge's own slope, in place of the program's estimated offset.", "known_error": "Against measurements, and as a share of their mean size, HSE06 missed the volumes of 12 dopants in Si, Ge, GaAs and diamond by 20% on average, the pressure shifts of 16 levels in Si, Ge, GaAs and InP by 19%, and the traceless dipoles of 6 defects in Si and diamond by 26%, with every clear sign right. Most of those levels' shifts are largely the band's own. No other host was checked, and so no oxide or nitride.", "definitions": "Strain and stress are positive in tension. The conventional cell's a lies along x and its b in the plane of x and y, and tensors are listed as xx, yy, zz, yz, xz and xy. The elastic dipole is minus the formation energy's slope in the strain, with the atoms' chemical potentials fixed. The relaxation volume is that energy's slope in the pressure, where 1 Å³ is 6.24 meV/GPa. It's the crystal's change of volume at a fixed number of sites. An atom's listed neighbours are only its nearest, and may leave out bonds that are over about a tenth longer. So these volumes and the series leave out the new site that a vacancy's atom may take elsewhere, which its formation volume and enthalpy would include. A charged defect's values depend on where its electrons go, and have the Fermi level tied to the valence band's top unless they name the conduction band. Where a strain splits either edge, dipoles and slopes take its mean, while the series takes the highest valence state and the lowest conduction one. Under biaxial strain the crystal is a film on the named plane with a free face, and under uniaxial stress a bar along the named direction with free sides, both by linear elasticity. Slopes are for the printed orientation under each equivalent plane or direction. The series takes at each sign the one that lowers the energy most, as if the defect could turn. Each charge is oriented and turned by itself, so the difference of two charges' printed slopes needn't be a level's. The values hold only for the printed form and its copies under the host's symmetry. Any form on an unlike site or along an unlike bond wasn't strained, though it can lie close in energy and have slopes of the other sign.", "notes": ["By the search it can also take the charge 0, +1 and +2, at which it wasn't strained.", "All the methods share a supercell and k-point that needn't have the host's symmetry. Where an unpaired electron has nearly equal orbitals to choose from, that can pick one or turn the dipole."], "host_crystal": {"space_group": "P4_2/mnm", "a_b_c_Å": {"HSE06": [4.755, 4.755, 3.188], "DD-r²SCAN": [4.721, 4.721, 3.172], "r²SCAN": [4.76, 4.76, 3.201]}, "volume_per_atom_Å3": {"HSE06": 12.01, "DD-r²SCAN": 11.78, "r²SCAN": 12.08}, "bulk_modulus_GPa": {"HSE06": 206, "DD-r²SCAN": 227, "r²SCAN": 203}, "elastic_constants_in_HSE06_GPa": {"C11": 259, "C12": 173, "C13": 155, "C33": 454, "C44": 101, "C66": 206}, "band_gap_eV": {"HSE06": 2.94, "DD-r²SCAN": 4.32, "r²SCAN": 1.78}, "gap_under_pressure_meV_per_GPa": {"HSE06": 55.0, "DD-r²SCAN": 53.7, "r²SCAN": 53.5, "G₀W₀": 69.0}, "dipole_to_add_per_unit_charge_for_the_conduction_band_in_HSE06_eV": [10.5, 10.5, 15.2, 0.0, 0.0, 0.0]}, "states": [{"charge": -2, "net_spin_μB": 1, "structure_in_HSE06": {"point_group_within_0.04_Å": "1", "in_words": "One Ta has 2 O at 1.82 to 1.83 Å and 4 O at 2.04 to 2.15 Å, and lies 0.17 Å from a site of Sn, which in the perfect crystal has 6 neighbours at a mean 2.06 Å. A site of Sn, which in the perfect crystal has 6 neighbours at a mean 2.06 Å, is empty, with 6 O at 2.12 to 2.32 Å from its middle. The largest moments, in μB, are 0.86 on O.", "nearest_atoms_Å": ["Ta 0.00 0.00 -1.51", "O -0.99 0.99 -0.34", "O 0.99 -0.99 -0.35", "O -1.44 -1.43 -1.69", "O 1.44 1.44 -1.68", "O 1.45 1.54 1.51", "O -1.50 -1.50 1.49", "O 0.91 -0.90 -3.23", "O -0.91 0.91 -3.23", "O 0.98 -0.96 3.22", "O -1.14 0.84 3.28"]}, "Bader_charges_and_volumes_in_HSE06": "Ta +3.07 e and 9.1 Å³; the perfect host's O -1.32 e and 13.1 Å³; the perfect host's Sn +2.64 e and 9.8 Å³", "elastic_dipole_eV": {"HSE06": [9.2, 10.5, 2.9, -1.3, 2.0, -3.2], "DD-r²SCAN": [9.7, 11.1, 2.5, -1.3, 2.1, -4.0], "r²SCAN": [7.7, 9.1, 1.7, -1.1, 2.0, -2.7]}, "relaxation_volume_Å3": {"HSE06": 6.8, "DD-r²SCAN": 6.3, "r²SCAN": 5.7}, "relaxation_volume_with_the_Fermi_level_at_the_conduction_band_Å3": {"HSE06": -10.9, "DD-r²SCAN": -10.9, "r²SCAN": -11.5}, "slopes_of_the_formation_energy": {"meV_per_%_of_biaxial_strain": {"(0 0 1)": {"HSE06": -177, "DD-r²SCAN": -190, "r²SCAN": -157}}, "meV_per_%_of_strain_under_uniaxial_stress": {"[1 0 0]": {"HSE06": -27, "DD-r²SCAN": -27, "r²SCAN": -20}, "[0 1 0]": {"HSE06": -47, "DD-r²SCAN": -49, "r²SCAN": -43}}}}, {"charge": -3, "net_spin_μB": 0, "structure_in_HSE06": {"point_group_within_0.1_Å": "mm2", "in_words": "One Ta has 2 O at 1.82 Å and 4 O at 2.04 to 2.14 Å, and lies 0.15 Å from a site of Sn, which in the perfect crystal has 6 neighbours at a mean 2.06 Å. A site of Sn, which in the perfect crystal has 6 neighbours at a mean 2.06 Å, is empty, with 6 O at 2.13 to 2.34 Å from its middle.", "nearest_atoms_Å": ["Ta 0.00 0.00 -1.52", "O -0.99 0.99 -0.35", "O 0.99 -1.00 -0.35", "O -1.45 -1.43 -1.68", "O 1.45 1.43 -1.68", "O 1.51 1.50 1.49", "O -1.51 -1.50 1.49", "O 0.90 -0.91 -3.24", "O -0.90 0.91 -3.24", "O 0.98 -0.99 3.25", "O -0.98 0.99 3.25"]}, "Bader_charges_and_volumes_in_HSE06": "Ta +3.07 e and 9.1 Å³", "elastic_dipole_eV": {"HSE06": [11.2, 11.2, 5.8, 0.0, 0.0, -0.5], "DD-r²SCAN": [11.8, 11.8, 5.6, 0.0, 0.0, -1.2], "r²SCAN": [10.3, 10.3, 4.5, 0.0, 0.0, -0.8]}, "relaxation_volume_Å3": {"HSE06": 8.0, "DD-r²SCAN": 7.5, "r²SCAN": 7.3}, "relaxation_volume_with_the_Fermi_level_at_the_conduction_band_Å3": {"HSE06": -18.4, "DD-r²SCAN": -18.3, "r²SCAN": -18.4}, "slopes_of_the_formation_energy": {"meV_per_%_of_biaxial_strain": {"(0 0 1)": {"HSE06": -184, "DD-r²SCAN": -196, "r²SCAN": -174}}, "meV_per_%_of_strain_under_uniaxial_stress": {"[1 0 0], [0 1 0]": {"HSE06": -38, "DD-r²SCAN": -39, "r²SCAN": -35}}}}], "levels": [{"transition": "(-2/-3)", "above_the_valence_band_eV": {"HSE06": 2.1, "DD-r²SCAN": 2.82, "r²SCAN": 1.23}, "growth_of_its_distance_from_the_valence_band_meV_per_GPa": {"HSE06": 8, "DD-r²SCAN": 7, "r²SCAN": 10}, "growth_of_its_distance_from_the_conduction_band_meV_per_GPa": {"HSE06": 47, "DD-r²SCAN": 46, "r²SCAN": 44}}], "agreement_of_the_methods": "Each of the defect's volumes and slopes has 3 methods. Of the 11 that aren't close to zero, they agree on every sign, and their range is a median 11% of the largest size. They agree on the order of the charges' volumes.", "series_in_HSE06": {"hydrostatic_pressure": {"volume_change_%": [-1.5, 0.0, 1.5], "pressure_GPa": [3.22, 0.0, -2.96], "band_gap_eV": [3.117, 2.944, 2.778], "charge_-2": {"change_in_formation_energy_meV": [117, 0, -140], "mean_distance_from_Ta_to_its_4_nearest_O_Å": [1.923, 1.932, 1.94], "mean_distance_from_an_empty_site_of_Sn_to_its_neighbours_Å": [2.196, 2.226, 2.257]}, "charge_-3": {"change_in_formation_energy_meV": [142, 0, -164], "mean_distance_from_Ta_to_its_4_nearest_O_Å": [1.924, 1.932, 1.941], "mean_distance_from_an_empty_site_of_Sn_to_its_neighbours_Å": [2.201, 2.231, 2.261]}, "(-2/-3)_above_the_valence_band_eV": [2.125, 2.1, 2.076]}, "biaxial_strain_on_(0 0 1)": {"strain_%": [-2.0, -1.0, 0.0, 1.0, 2.0], "stress_GPa": [-6.99, -3.38, 0.0, 3.14, 6.02], "volume_change_per_unit_strain": 1.32, "band_gap_eV": [3.184, 3.058, 2.944, 2.844, 2.76], "rise_of_the_valence_top_beyond_its_mean_slope_meV": [-8, -2, 0, -2, -9], "charge_-2": {"change_in_formation_energy_meV": [312, 169, 0, -186, -384], "mean_distance_from_Ta_to_its_4_nearest_O_Å": [1.912, 1.922, 1.932, 1.942, 1.953], "mean_distance_from_an_empty_site_of_Sn_to_its_neighbours_Å": [2.186, 2.207, 2.226, 2.245, 2.262]}, "charge_-3": {"change_in_formation_energy_meV": [335, 177, 0, -195, -396], "mean_distance_from_Ta_to_its_4_nearest_O_Å": [1.913, 1.922, 1.932, 1.943, 1.954], "mean_distance_from_an_empty_site_of_Sn_to_its_neighbours_Å": [2.189, 2.211, 2.231, 2.25, 2.268]}, "(-2/-3)_above_the_valence_band_eV": [2.123, 2.107, 2.1, 2.091, 2.088]}, "uniaxial_stress_along_[1 0 0]_unless_another_is_named": {"strain_%": [-1.0, 0.0, 1.0], "stress_GPa": [-1.34, 0.0, 1.36], "volume_change_per_unit_strain": 0.27, "band_gap_eV": [2.968, 2.944, 2.923], "charge_-2": {"direction": ["[1 0 0]", null, "[0 1 0]"], "change_in_formation_energy_meV": [30, 0, -44], "mean_distance_from_Ta_to_its_4_nearest_O_Å": [1.929, 1.932, 1.934], "mean_distance_from_an_empty_site_of_Sn_to_its_neighbours_Å": [2.223, 2.226, 2.231]}, "charge_-3": {"change_in_formation_energy_meV": [43, 0, -35], "mean_distance_from_Ta_to_its_4_nearest_O_Å": [1.93, 1.932, 1.935], "mean_distance_from_an_empty_site_of_Sn_to_its_neighbours_Å": [2.227, 2.231, 2.236]}, "(-2/-3)_above_the_valence_band_eV": [2.114, 2.1, 2.109]}}, "run_times": ["HSE06 relaxation and search for lower states of the perfect supercell, in the DFT code (120 atoms): 27 s on one H200.", "HSE06 relaxation and search for lower states, in the DFT code, 2 runs (119 atoms): 29 to 36 s each on one H100.", "HSE06 relaxations and searches for lower states under strain of the perfect supercell, in the DFT code, 3 runs (120 atoms): 38 to 43 s each on one H200.", "HSE06 relaxations and searches for lower states under strain of the perfect supercell, in the DFT code (120 atoms): 67 s on one H100.", "HSE06 relaxations and searches for lower states under strain, in the DFT code, 2 runs (119 atoms): 155 to 231 s each on one H100.", "DD-r²SCAN relaxation and search for lower states of the perfect supercell, in the DFT code (120 atoms): 31 s on one H200.", "DD-r²SCAN relaxation and search for lower states, in the DFT code, 2 runs (119 atoms): 36 to 52 s each on one H100.", "r²SCAN relaxation and search for lower states of the perfect supercell, in the DFT code (120 atoms): 69 s on 8 vCPUs (AMD EPYC).", "r²SCAN relaxation and search for lower states, in the DFT code, 2 runs (119 atoms): 174 to 262 s each on 8 vCPUs (AMD EPYC 9755)."]}